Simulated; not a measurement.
{"series": "Core-level shifts of the host's atoms around a guest on a site of Ge next to Sb on a site of Ge in germanium", "what_changes": "the guest and the charge, and with them at times the shape or the kind of site", "about": "These values are gathered from the members' own records, and the series may have further members that aren't given here. A pair of members is compared in the methods that have both. The methods disagree on it if two put it in opposite orders, each by more than any stated margin, and it's otherwise too close to tell if one is within that margin. Signs are counted likewise. A percentage is null where the mean size is within the margin. Agreement between methods doesn't show that they're right.", "quantities": [{"quantity": "the Ge 2p shift of the defect's own Ge, or else of the one whose bonds it changes most, or if our count of bonds finds none, of the one within 5.5 Å that has the largest initial-state shift, against its own site in the perfect crystal (or, if it's on none, the mean of the sites), in eV", "methods_and_checks": ["Each is a ΔSCF shift in VASP, with a whole core hole, on r²SCAN's structure in a cell of 216 sites, and is positive for a higher binding energy. A small v is a vacancy. This method missed its lab check: r²SCAN's shifts of hosts' atoms were a mean 56% off those measured for the same bonds at surfaces, at interfaces and in films, mostly too large at charged defects and too small at neutral ones, and its shifts of guests were 89% off. That of Si–H in silicon had the wrong sign, and no metal's line was checked. With one k-point, atoms that should be alike beside a deep defect in silicon can differ in their places and shifts, and the most shifted of them is the one given. This host's narrow gap probably gives it the same error."], "members": [{"member": "Al_Ge–Sb_Ge(0)", "note": "The Ge is on or near a site of its own, 2.4 Å from the nearest part of the defect, and has 1 Al at 2.43 Å and 3 Ge at 2.44 Å.", "r²SCAN": -0.38, "HSE06": -0.39, "PBEsol": -0.34}, {"member": "As_Ge–Sb_Ge(0)", "note": "The Ge is on or near a site of its own, 2.4 Å from the nearest part of the defect, and has 1 As at 2.43 Å and 3 Ge at 2.45 to 2.46 Å.", "r²SCAN": 0.03, "HSE06": 0.04, "PBEsol": 0.03}, {"member": "B_Ge–Sb_Ge(0)", "note": "The Ge is on or near a site of its own, 2.6 Å from the nearest part of the defect, and has 3 Ge at 2.44 to 2.46 Å and 1 Sb at 2.65 Å.", "r²SCAN": 0.18, "HSE06": 0.19, "PBEsol": 0.17}, {"member": "C_Ge–Sb_Ge(+1)", "note": "The Ge is on or near a site of its own, 2.1 Å from the nearest part of the defect, and has 1 C at 2.10 Å and 3 Ge at 2.49 to 2.50 Å.", "r²SCAN": 0.56, "HSE06": 0.58}, {"member": "Ga_Ge–Sb_Ge(0)", "note": "The Ge is on or near a site of its own, 2.4 Å from the nearest part of the defect, and has 1 Ga at 2.41 Å and 3 Ge at 2.44 Å.", "r²SCAN": -0.29, "HSE06": -0.3, "PBEsol": -0.26}, {"member": "In_Ge–Sb_Ge(0)", "note": "The Ge is on or near a site of its own, 2.5 Å from the nearest part of the defect, and has 3 Ge at 2.42 to 2.43 Å and 1 In at 2.54 Å.", "r²SCAN": -0.38, "HSE06": -0.39, "PBEsol": -0.33}, {"member": "N_Ge–Sb_Ge(0)", "note": "The Ge is on or near a site of its own, 1.9 Å from the nearest part of the defect, and has 1 N at 1.94 Å and 3 Ge at 2.44 to 2.53 Å.", "r²SCAN": 0.44, "HSE06": 0.48, "PBEsol": 0.39}, {"member": "P_Ge–Sb_Ge(0)", "note": "The Ge is on or near a site of its own, 2.3 Å from the nearest part of the defect, and has 1 P at 2.34 Å and 3 Ge at 2.45 to 2.46 Å.", "r²SCAN": 0.11, "HSE06": 0.12, "PBEsol": 0.1}, {"member": "S_Ge–Sb_Ge(+1)", "note": "The Ge is on or near a site of its own, 2.4 Å from the nearest part of the defect, and has 1 S at 2.39 Å and 3 Ge at 2.44 to 2.47 Å. With the hole the lowest empty level lies only 0.14 eV in PBEsol above the highest filled one, at this k-point, and the far atoms feel only part of the charge that they do of a hole in the perfect crystal (74% in r²SCAN and 67% in PBEsol). So some charge may have fallen towards that hole, or another final state may lie close by, and this shift is less sure.", "r²SCAN": 0.71, "HSE06": 0.79, "PBEsol": 0.58}], "agreement": {"margin": 0.1, "all methods": {"on_each_member's_sign": {"agree": 7, "disagree": 0, "too_close_to_tell": 2}, "on_each_pair's_order": {"agree": 30, "disagree": 0, "too_close_to_tell": 6}}, "HSE06 against r²SCAN": {"on_each_member's_sign": {"agree": 8, "disagree": 0, "too_close_to_tell": 1}, "on_each_pair's_order": {"agree": 30, "disagree": 0, "too_close_to_tell": 6}, "mean_difference": 0.0156, "mean_absolute_difference_as_percent_of_the_mean_size": 6.5, "mean_absolute_difference_in_changes_between_members_as_percent_of_their_mean_size": 6.5}, "PBEsol against r²SCAN": {"on_each_member's_sign": {"agree": 6, "disagree": 0, "too_close_to_tell": 2}, "on_each_pair's_order": {"agree": 23, "disagree": 0, "too_close_to_tell": 5}, "mean_difference": -0.01, "mean_absolute_difference_as_percent_of_the_mean_size": 12.7, "mean_absolute_difference_in_changes_between_members_as_percent_of_their_mean_size": 13.9}}}]}